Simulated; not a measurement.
{"material": "P4/mbm Mo₃B₂(100) on Pbcn Rh₂S₃(100)", "family": "metals on semiconductors and insulators", "design": {"substrate": "Rh2S3", "film": "Mo3B2", "fit": 1}, "method": "One abrupt interface between two stoichiometric slabs in vacuum, at 0 K, with the film strained to the substrate. Indices are on the axes of each space group's standard setting. Each crystal was relaxed beforehand in r²SCAN+rVV10 in VASP. The learned potential PET-MAD ranked its faces and endings, and with D3 chose the arrangement, and but for magnetic metals and some other magnets set the film's thinning and inner displacements and each slab's far face, which DFT holds as they are. r²SCAN+rVV10 in our DFT code (PAW, 480 eV, dipole correction) relaxed up to 6 Å on each side of the interface, and the same atoms of each slab alone, for up to three pairs of endings. The values are those of the pair with the highest work of separation less the cost of its two cuts, which is the potential's less what the bare slabs gain in DFT. Band edges are those of the unstrained bulk crystals in HSE06, plus any spin–orbit shift from r²SCAN in VASP, lined up by the atoms' potentials in each slab's middle, and followed to the interface along any field there.", "check_against_measurements": {"summary": "The barriers were compared with published measurements on 249 pairs, whatever face was measured and with a pair's two barriers related by its measured gap, and were 0.45 eV off for electrons and 0.53 for holes (root mean square), with the largest misses on wide gaps. Their differences between two substrates under one metal beat predicting none, though for electrons only narrowly without the gaps of over 5 eV, but those between two metals on one substrate didn't: they were 0.44 eV off against 0.38, though 70% of those measured at 0.2 eV or more had the right sign. The works were compared with those of 62 pairs, mostly from liquid drops on ceramics or glass and then raised by 28% (the median by which the solid metals' calculated surface energies exceed their liquids' measured surface tensions), and were 0.76 J/m² too high on average, most of all on nitrides, SiC and diamond, and their differences were worse than predicting none (1.04 against 0.54 J/m²). The dipole is unchecked. Where two metals' barriers were calculated to differ by 0.65 eV or more, the measured difference was typically a third of that, so a ranking of metals is the calculation's, and may not hold in real contacts. The 25 electron barriers that were calculated at 0.6 eV or less, with 1.5 eV or more for holes, were 0.5 eV too low on average. About a fifth of the library was added after this comparison: most of its magnets, ordered alloys and semimetals, every crystal of over 24 atoms, and those with Pr, Nd or a noble gas. Eleven electron barriers with those metals, seven of them Cr's, were then 0.77 eV off, or 0.43 without Cr on BN, which was 2.2 eV too low. Three more were stopped unfinished.", "properties": {"electron barrier": {"bar": "missed, with an error in a change of substrate of 0.63 eV, against a bar of 0.40 and 1.31 for predicting no change", "least_change_taken_as_resolved": "0.65 eV"}, "hole barrier": {"bar": "missed, with an error in a change of substrate of 0.80 eV, against a bar of 0.40 and 1.71 for predicting no change", "least_change_taken_as_resolved": "0.8 eV"}}, "failed": {"a barrier's change between two metals on one substrate": "an error of 0.44 eV, against a bar of 0.40 and 0.38 for predicting no change", "work of separation": "an error in a change of 1.04 J/m², against a bar of 0.45 and 0.54 for predicting no change"}}, "known_limit": "Against measurements of liquid metals on crystals with a gap, this method's works of separation did worse than predicting no change. They are those of ideal, clean faces, and can be many times the measured ones, above all on diamond, SiC and nitrides.", "warnings": ["Nothing tests how far the two crystals would react in time, or whether this interface could be grown. Other faces, endings or oxygen contents can give very different values."], "substrate": {"formula": "Rh2S3", "space_group": "Pbcn", "lattice_lengths_A": [8.486, 5.989, 6.145], "face": "(100)", "cells_in_the_ending": 1, "outer_planes_before_relaxing": "S₂, Rh₂ at 0.4 Å, S₂ at 1.3 Å, Rh₂ at 2.2 Å", "on_the_relaxed_bare_face": "each element's outermost atom lies at a depth of 0.0 Å for S and 0.5 Å for Rh", "hse06_gap_eV": 1.14, "r2scan_rvv10_gap_without_spin_orbit_coupling_eV": 0.46, "spin_orbit_coupling_included": true, "bare_ionisation_energy_eV": 5.7, "bare_electron_affinity_eV": 4.55}, "film": {"formula": "Mo3B2", "space_group": "P4/mbm", "lattice_lengths_A": [6.01, 6.01, 3.142], "face": "(100)", "cells_in_the_ending": 1, "outer_planes_before_relaxing": "Mo, B at 0.4 Å, Mo at 1.0 Å, B at 1.7 Å", "on_the_relaxed_bare_face": "each element's outermost atom lies at a depth of 0.0 Å for Mo and 0.3 Å for B", "note": "The lattice lengths are the unstrained crystal's, and the bare levels the strained film's.", "bare_work_function_eV": 4.56}, "fit": "2 cells of Mo₃B₂(100) on 1 of Rh₂S₃(100), with [010] along [010], in 36.8 Å² and 100 atoms; the film is strained by −0.4% and −2.2% in the plane and +0.9% along its normal", "values": {"electron_barrier_eV": 0.46, "hole_barrier_eV": 0.68, "work_of_separation_J_per_m2": 3.48, "shortest_distance_across_A": 1.97, "interface_dipole_eV": -0.45}, "standard_errors": {}, "definitions": {"electron_barrier_eV": "The substrate's conduction edge less the Fermi level.", "hole_barrier_eV": "The Fermi level less the substrate's valence edge.", "work_of_separation_J_per_m2": "The energy to part the interface into two relaxed slabs, with the film still strained.", "shortest_distance_across_A": "The shortest distance between an atom of the substrate and one of the film.", "interface_dipole_eV": "How far joining raises the film's levels against the substrate's, from where a common vacuum level puts them."}, "search": ["the learned potential PET-MAD, with D3's dispersion, relaxed 30 placings of 3 pairs of endings, and has a work of separation of 3.64 J/m² for this one", "Rh₂S₃ ends, before relaxing and in one cell of its face, in S₂, Rh₂ at 0.4 Å, S₂ at 1.3 Å, Rh₂ at 2.2 Å", "Mo₃B₂ ends, before relaxing and in one cell of its face, in Mo, B at 0.4 Å, Mo at 1.0 Å, B at 1.7 Å"], "other_endings": ["in the same DFT with Mo₃B₂ ending in Mo, B at 0.7 Å, Mo at 1.0 Å, Mo at 2.0 Å, which ranks 0.32 J/m² behind: electron barrier 0.49 eV, hole barrier 0.66 eV, dipole −1.17 eV and work of separation 3.38 J/m², with a bare work function of 3.87 eV for Mo₃B₂ and B–S nearest across (its joined cell's furthest atom, of S, moved 0.66 Å)", "in the same DFT with Mo₃B₂ ending in B, Mo at 0.4 Å, Mo at 1.3 Å, B at 1.7 Å, which ranks 0.88 J/m² behind: electron barrier 0.43 eV, hole barrier 0.72 eV, dipole −0.31 eV and work of separation 2.82 J/m², with a bare work function of 4.67 eV for Mo₃B₂ and B–S nearest across (its joined cell's furthest atom, of S, moved 0.38 Å)"], "bonding": "shortest distance across 1.97 Å (B–S, the film's atom first); contacts within 1.17 times their covalent radii and 0.7 Å of both atoms' shortest: B–S 2.7 per nm² at 1.97 Å, B–Rh 2.7 per nm² at 2.16 Å, Mo–S 13.6 per nm² at 2.40–2.64 Å, Mo–Rh 10.9 per nm² at 2.70–2.84 Å", "structure": {"cell_A": [[5.989, 0.0, 0.0], [0.0, 6.145, 0.0], [0.0, 0.0, 50.4]], "symbols": "S S Rh Rh S S Rh Rh S S S S Rh Rh S S Rh Rh S S S S Rh Rh S S Rh Rh S S S S Rh Rh S S Rh Rh S S S S Rh Rh S S Rh Rh S S S S Rh Rh S S Rh Rh S S Mo B Mo B Mo Mo B Mo B Mo Mo B Mo B Mo Mo B Mo B Mo Mo B Mo B Mo Mo B Mo B Mo Mo B Mo B Mo Mo B Mo B Mo", "substrate_atoms": 60, "positions_from_the_learned_potential_A": [[3.63, 0.63, 7.21], [2.35, 3.71, 7.21], [4.38, 2.78, 7.73], [1.6, 5.85, 7.73], [0.33, 1.49, 8.44], [5.65, 4.56, 8.44], [1.5, 3.26, 9.41], [4.49, 0.19, 9.41], [2.37, 5.47, 9.83], [3.62, 2.39, 9.84], [0.65, 2.42, 11.44], [5.33, 5.49, 11.44], [1.48, 0.2, 11.82], [4.51, 3.27, 11.82], [2.71, 4.61, 12.73], [3.28, 1.54, 12.73], [4.5, 5.94, 13.64], [1.49, 2.87, 13.64], [5.34, 3.73, 14.02], [0.65, 0.65, 14.02], [3.65, 0.65, 15.69], [2.34, 3.73, 15.69], [4.48, 2.87, 16.07], [1.51, 5.94, 16.07], [0.29, 1.54, 16.97], [5.7, 4.61, 16.97], [1.51, 3.27, 17.88], [4.48, 0.2, 17.88], [2.34, 5.49, 18.26], [3.65, 2.42, 18.26], [0.65, 2.42, 19.93], [5.34, 5.49, 19.93], [1.49, 0.2, 20.31], [4.5, 3.27, 20.31], [2.71, 4.61, 21.22], [3.28, 1.54, 21.22], [4.5, 5.94, 22.12], [1.49, 2.87, 22.12], [5.34, 3.73, 22.5], [0.65, 0.65, 22.5], [3.65, 0.65, 24.17], [2.34, 3.73, 24.17], [4.48, 2.87, 24.55], [1.51, 5.94, 24.55], [0.29, 1.54, 25.46], [5.7, 4.61, 25.46], [1.51, 3.26, 26.38], [4.49, 0.2, 26.36], [2.34, 5.49, 26.78], [3.66, 2.42, 26.76], [0.67, 2.4, 28.4], [5.39, 5.47, 28.31], [1.51, 0.18, 28.82], [4.51, 3.25, 28.8], [2.68, 4.55, 29.81], [3.34, 1.5, 29.8], [4.63, 5.9, 30.51], [1.47, 2.78, 30.71], [5.34, 3.75, 30.96], [0.65, 0.63, 31.15], [0.34, 4.46, 43.19], [4.78, 2.93, 42.83], [2.42, 2.92, 42.44], [0.11, 2.93, 41.6], [4.34, 4.46, 41.23], [1.41, 4.46, 40.41], [3.08, 2.93, 39.99], [5.41, 2.92, 39.28], [1.74, 2.93, 38.65], [3.45, 4.46, 38.26], [0.46, 4.46, 37.35], [4.74, 2.92, 36.95], [2.42, 2.94, 36.31], [0.09, 2.92, 35.61], [4.41, 4.44, 35.21], [1.33, 4.5, 34.35], [3.09, 2.93, 34.0], [5.4, 2.93, 33.21], [1.74, 2.92, 32.82], [3.26, 4.47, 32.32], [0.34, 1.39, 43.19], [4.78, 6.0, 42.83], [2.42, 5.99, 42.44], [0.11, 6.0, 41.6], [4.34, 1.39, 41.23], [1.41, 1.39, 40.41], [3.08, 6.0, 39.99], [5.41, 6.0, 39.28], [1.74, 6.0, 38.65], [3.45, 1.39, 38.26], [0.46, 1.39, 37.36], [4.73, 6.0, 36.95], [2.42, 5.99, 36.31], [0.08, 6.0, 35.62], [4.4, 1.37, 35.2], [1.37, 1.39, 34.41], [3.1, 5.99, 33.97], [5.38, 6.04, 33.16], [1.67, 6.04, 32.64], [3.32, 1.39, 32.33]], "relaxed_positions_A": [[3.63, 0.63, 7.21], [2.35, 3.71, 7.21], [4.38, 2.78, 7.73], [1.6, 5.85, 7.73], [0.33, 1.49, 8.44], [5.65, 4.56, 8.44], [1.5, 3.26, 9.41], [4.49, 0.19, 9.41], [2.37, 5.47, 9.83], [3.62, 2.39, 9.84], [0.65, 2.42, 11.44], [5.33, 5.49, 11.44], [1.48, 0.2, 11.82], [4.51, 3.27, 11.82], [2.71, 4.61, 12.73], [3.28, 1.54, 12.73], [4.5, 5.94, 13.64], [1.49, 2.87, 13.64], [5.34, 3.73, 14.02], [0.65, 0.65, 14.02], [3.65, 0.65, 15.69], [2.34, 3.73, 15.69], [4.48, 2.87, 16.07], [1.51, 5.94, 16.07], [0.29, 1.54, 16.97], [5.7, 4.61, 16.97], [1.51, 3.27, 17.88], [4.48, 0.2, 17.88], [2.34, 5.49, 18.26], [3.65, 2.42, 18.26], [0.65, 2.42, 19.93], [5.34, 5.49, 19.93], [1.49, 0.2, 20.31], [4.5, 3.27, 20.31], [2.71, 4.61, 21.22], [3.28, 1.54, 21.22], [4.5, 5.94, 22.12], [1.49, 2.87, 22.12], [5.34, 3.73, 22.5], [0.65, 0.65, 22.5], [3.65, 0.65, 24.17], [2.34, 3.73, 24.17], [4.48, 2.87, 24.55], [1.51, 5.94, 24.55], [0.29, 1.54, 25.46], [5.7, 4.61, 25.46], [1.51, 3.27, 26.37], [4.49, 0.19, 26.35], [2.35, 5.48, 26.78], [3.65, 2.41, 26.77], [0.67, 2.4, 28.41], [5.39, 5.47, 28.33], [1.51, 0.19, 28.84], [4.51, 3.25, 28.81], [2.71, 4.56, 29.82], [3.35, 1.49, 29.8], [4.64, 5.9, 30.56], [1.48, 2.8, 30.7], [5.35, 3.72, 31.0], [0.68, 0.64, 31.16], [0.3, 4.5, 43.26], [4.74, 2.96, 42.9], [2.38, 2.96, 42.51], [0.07, 2.96, 41.67], [4.3, 4.5, 41.3], [1.37, 4.5, 40.48], [3.04, 2.96, 40.06], [5.38, 2.96, 39.35], [1.7, 2.96, 38.72], [3.41, 4.5, 38.33], [0.43, 4.5, 37.43], [4.7, 2.96, 37.02], [2.38, 2.97, 36.37], [0.05, 2.96, 35.69], [4.36, 4.48, 35.26], [1.29, 4.52, 34.41], [3.07, 2.96, 34.06], [5.39, 2.95, 33.27], [1.72, 2.95, 32.84], [3.25, 4.49, 32.4], [0.3, 1.43, 43.26], [4.74, 6.04, 42.9], [2.38, 6.03, 42.51], [0.07, 6.04, 41.67], [4.3, 1.43, 41.3], [1.37, 1.43, 40.48], [3.04, 6.04, 40.06], [5.38, 6.04, 39.35], [1.7, 6.04, 38.72], [3.41, 1.43, 38.33], [0.43, 1.42, 37.44], [4.69, 6.03, 37.02], [2.39, 6.04, 36.36], [0.05, 6.04, 35.68], [4.36, 1.4, 35.26], [1.31, 1.44, 34.46], [3.07, 6.04, 34.0], [5.37, 6.06, 33.2], [1.68, 6.06, 32.71], [3.31, 1.45, 32.4]], "largest_force_eV_per_A": 0.041}, "run_times": ["structure search with the learned potential PET-MAD and D3 (100 atoms): 155 s on 16 vCPUs (Intel Xeon).", "r²SCAN+rVV10 potentials and edges of a bulk crystal in our DFT code (20 atoms): 7 s on 16 vCPUs (AMD EPYC).", "HSE06 band edges of a bulk crystal in our DFT code (20 atoms): 10 s on 60 vCPUs (AMD EPYC).", "r²SCAN+rVV10 relaxation of a slab in our DFT code, 7 runs (40 to 100 atoms): 58 to 399 s each on 16 vCPUs (AMD EPYC).", "r²SCAN+rVV10 single point of a slab in our DFT code, 7 runs (40 to 100 atoms): 20 to 255 s each on 16 vCPUs (AMD EPYC)."]}